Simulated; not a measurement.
{"film": "amorphous Sn–Zn oxide (Sn:Zn = 1:2)", "defect": "an oxygen vacancy", "series": "Oxygen vacancies in amorphous Sn–Zn oxide (Sn:Zn = 1:2), from site to site", "method": "Plane-wave PAW DFT in our DFT code, at the one k-point (¼, ¼, ¼) and at the film's own fixed lattice. r²SCAN found the structures, with the middle of a smooth cutoff at 330 eV in the searches and then at 540 eV. HSE06, DD-PBE0 and HISS are single points at those structures, at 510 eV. DD-PBE0 has 1/ε∞ = 0.269 of exact exchange, by the film's calculated ε∞, and HISS is a double range-separated hybrid. An even number of electrons was relaxed without spin, and then tested for a lower magnetic state in r²SCAN, but in the hybrids only at saddles with a narrow gap. \"HSE06, relaxed\" is no single point, but has each structure converged again in HSE06. At each charge DFT relaxed starting structures about the site, and for a full shell that stayed there a learned potential proposed more. The lowest form at the site was taken, which needn't be the lowest in the cell. Where hops were searched, it then settled, step by step, into any lower minimum that it reaches with its electrons kept, either over less than 0.2 eV or, if that minimum is no hop away, by a way no higher than its lowest hop. Values are for the settled form unless they say otherwise. A vacancy lies at that O site of the perfect film which is left over when all O are matched to those by the least movement, so it can move while trapped electrons stay on some of the same metals. An ionised one often settles at another site, and its main level then includes that move. Annealing, which wasn't done, would let an ionised one find lower sites and the glass close up further about it, and so raise its levels. Where no other start held two electrons, some moved metals or an O by 1 to 3 Å to make room for them, and how fast such a form arises is unknown. A hop moves an O or H by over 1.5 Å to another site, or changes what an H is bonded to. It keeps any trapped electrons at every minimum and saddle on its way, and in r²SCAN has a barrier back of at least 0.15 eV. Its barrier is r²SCAN's highest saddle over the start, with no zero-point energy or correction for images. Where it has several, those within 0.1 eV of that one were tested too, and some lower ones, as where its prefactor is large. Its rate adds the waiting time over any of them that lengthens the wait by a quarter or more in some method. An untested one may still be the slowest. A rate is along that one way, and counts no time in any minimum but the start. A hop's end may fall further. A single hop may be undone, so these aren't the activation energies of diffusion. Climbing-image nudged elastic bands (NEBs) ran towards the likeliest neighbouring minima. A saddle was sought at each hump, and any that converged was relaxed down both sides, until saddles, or NEBs with no hump, joined the two ends, or a few rounds had run. The lowest hops found are given, with each sort of end in turn. Rates are from harmonic transition-state theory with quantum modes and no thermal expansion, times Skodje and Truhlar's tunnelling factor for a parabolic barrier. A prefactor is one saddle's rate divided by exp(−barrier/kT), so it includes the zero-point energy, which the barrier leaves out. Every method's rate has r²SCAN's prefactor, in which any other mode within 15 cm⁻¹ of zero counts as 15. The modes are the whole cell's, at the lower cutoff. Structures and charges are r²SCAN's. A metal counts as bonded to O and to H within 2.6 and 2.35 Å for Sn and 2.5 and 2.25 Å for Zn. A bond to O is broken or made if it passes that by 0.15 Å on both sides. Coordinates are in Å from the O, the vacant site, the H or the middle of two H.", "film's_making": "The film is modelled by 6 cubic and periodic cells of 154 atoms, with no surface and no hydrogen of their own. They're fully oxidised (Sn at +4, Zn at +2), so no cation dopes them, and they have no carriers. A learned potential cooled each from a melt, at 30 K/ps from 1,900 to 700 K, at no pressure. Its cations began mixed at random, and cells so small can't show whether they would separate. 1 more of this film's cells was dropped for beginning to crystallise. r²SCAN relaxed the cells to zero pressure, though a cube keeps a shear stress, mostly of 1 to 2 GPa, and aged them: it put a vacancy (neutral, and +2) or a proton at each O, or a hydride beside each metal atom, relaxed, undid that and relaxed again, and kept forms that were over 0.04 eV lower with no O–O or metal–metal bond. A wider search can still find lower ones. A sputtered or ALD film isn't made so, and its structure may differ.", "known_errors": "A random sample of defects was repeated, across some tens of amorphous oxides of In or Sn with various other cations. At the same structures, 55 r²SCAN barriers differed in VASP by 0.04 eV (root mean square; 5% of their mean). Against the RPA at the same structures, 227 barriers differed by 14% of their mean in r²SCAN, 8% in HSE06, 7% in DD-PBE0 and 18% in HISS (root mean squares). On average r²SCAN's were 7% lower, and HISS's 7% higher. The following tests are of the same methods in amorphous In–Ga–Zn oxides, and not in this film. At 34 sites r²SCAN's search was repeated with twice the effort and another seed. Of their 50 lowest barriers, 37 stayed within 0.05 eV. The rest moved by a median of 24%, and three several-fold, mostly as the defect began in another form. At the full cutoff and with opposite finite differences, 12 hops' r²SCAN prefactors moved by 0.08 of a decade (root mean square; 20%), but the harmonic approximation itself wasn't tested. Converged again in cells eight times as large, in r²SCAN at the lower cutoff, 61 barriers moved by 0.10 eV (root mean square; 12% of their mean), and most where the defect rearranges the film widely. Nine more had saddles whose filled level lay over r²SCAN's conduction edge or within 0.3 eV of it, and at least four of those ionised. Even with their electrons kept at the defect, the nine fell by 25% on average (17% in HSE06 at those structures), and two by over 75%. ", "lab_check": "Nothing that this method gives for defects in this film has been checked against measurements. Against six measured amorphous oxides with Sn or Mg, HSE06's gaps were on average 31% too narrow, and HISS's and DD-PBE0's 12 and 15% off (root mean squares). What follows is of the same method in oxides of In, Ga and Zn alone. We found no measured barrier or rate that is known to be this defect's, so these values are unchecked. Models of films' anneals and transistors' drift that were built on like calculations have missed their tests against measurements.", "cell": {"atoms": "Sn22 Zn44 O88", "side_Å": 12.43, "film's_density_g/cm³": 5.98}, "site": "cell 3, site 153 (SnZn2), an O that was chosen at random, apart from its cell's others", "charges": [{"charge": "+2", "start": {"vacant_O_site_in_the_perfect_film": {"its_metals_(and_how_many_O_each_has)": "Zn at 1.91 Å (4 O), Zn at 1.91 Å (4 O), Sn at 2.00 Å (5 O)", "Bader_charge_e": -1.29, "electron's_potential_energy_over_the_mean_at_O_eV": 0.49}}, "search": "11 relaxations at neighbouring places, 12 NEBs and 16 saddles", "hops": [{"hop": "the vacancy moves", "saddles_on_the_way": 1, "film's_change": {"furthest_move": "O by 1.99 Å", "move_over_0.5_Å": "4 O, 3 Zn and 1 Sn", "bonds_broken": "2 Sn–O and 5 Zn–O", "bonds_made": "2 Sn–O and 3 Zn–O"}, "saddle": {"its_unstable_mode_moves_most": "O", "moving_O's_metals": "Zn at 1.92 Å (4 O), Sn at 2.13 Å (5 O), Zn at 2.18 Å (4 O)", "atoms_within_3.5_Å_of_the_moving_O_xyz": "O 0.00 0.00 0.00; Zn 0.19 -0.09 1.91; Sn 0.95 1.65 -0.96; Zn -0.53 -2.04 -0.56; O 1.50 -1.79 1.52; O 2.61 0.41 -1.07; O 1.22 -2.19 -1.40; Sn 2.57 -1.35 -0.11; O -0.20 2.93 0.04; O -1.79 0.54 2.37; O -2.72 0.68 -1.21; Sn -2.93 0.50 0.74; O 0.47 1.56 -2.90", "imaginary_wavenumber_cm⁻¹": 38}, "end": {"metals_about_the_emptied_site": "Sn2Zn"}, "end_over_the_start_eV": {"r²SCAN": -0.31, "HSE06": -0.28, "DD-PBE0": -0.28, "HISS": -0.32, "HSE06, relaxed": -0.27}, "barrier_eV": {"r²SCAN": 0.42, "HSE06": 0.5, "DD-PBE0": 0.52, "HISS": 0.58, "HSE06, relaxed": 0.51}, "barrier's_range_across_methods": {"eV": 0.17, "percent_of_their_mean": 33}, "zero-point_change_eV": -0.04, "rates": {"100 °C": {"prefactor_THz": 10.0, "log10_of_the_rate_per_second": {"r²SCAN": 7.4, "HSE06": 6.2, "DD-PBE0": 6.0, "HISS": 5.1, "HSE06, relaxed": 6.1}, "range_in_decades": 2.3}, "250 °C": {"prefactor_THz": 8.8, "log10_of_the_rate_per_second": {"r²SCAN": 8.9, "HSE06": 8.1, "DD-PBE0": 7.9, "HISS": 7.3, "HSE06, relaxed": 8.0}, "range_in_decades": 1.6}, "400 °C": {"prefactor_THz": 8.3, "log10_of_the_rate_per_second": {"r²SCAN": 9.8, "HSE06": 9.1, "DD-PBE0": 9.0, "HISS": 8.6, "HSE06, relaxed": 9.1}, "range_in_decades": 1.3}}}, {"hop": "the vacancy moves", "saddles_on_the_way": 3, "at_the_highest": "a rearrangement on the way", "film's_change": {"furthest_move": "O by 2.75 Å", "move_over_0.5_Å": "6 O, 2 Sn and 2 Zn", "bonds_broken": "2 Sn–O and 5 Zn–O", "bonds_made": "2 Sn–O and 4 Zn–O"}, "saddle": {"its_unstable_mode_moves_most": "O", "moving_O's_metals": "Zn at 1.92 Å (4 O), Sn at 2.03 Å (5 O), Zn at 2.41 Å (5 O)", "atoms_within_3.5_Å_of_the_moving_O_xyz": "O 0.00 0.00 0.00; Zn 1.06 -1.27 -0.98; Sn -0.26 2.01 -0.08; Zn 1.86 0.60 1.41; Zn -1.86 -1.45 -1.22; O 0.29 1.88 1.87; O -0.59 1.90 -2.02; O -0.34 -1.54 -2.39; O 2.73 1.34 -0.19; Zn -0.52 0.35 -3.20; O 1.32 -3.07 -0.25", "imaginary_wavenumber_cm⁻¹": 137}, "end": {"metals_about_the_emptied_site": "Sn2Zn"}, "end_over_the_start_eV": {"r²SCAN": 0.39, "HSE06": 0.46, "DD-PBE0": 0.45, "HISS": 0.45, "HSE06, relaxed": 0.46}, "barrier_eV": {"r²SCAN": 0.67, "HSE06": 0.8, "DD-PBE0": 0.79, "HISS": 0.88, "HSE06, relaxed": 0.8}, "barrier's_range_across_methods": {"eV": 0.21, "percent_of_their_mean": 26}, "zero-point_change_eV": -0.01, "rates": {"100 °C": {"prefactor_THz": 1.7, "log10_of_the_rate_per_second": {"r²SCAN": 3.2, "HSE06": 1.5, "DD-PBE0": 1.5, "HISS": 0.4, "HSE06, relaxed": 1.5}, "range_in_decades": 2.8}, "250 °C": {"prefactor_THz": 1.5, "log10_of_the_rate_per_second": {"r²SCAN": 5.7, "HSE06": 4.5, "DD-PBE0": 4.6, "HISS": 3.7, "HSE06, relaxed": 4.5}, "range_in_decades": 2.0}, "400 °C": {"prefactor_THz": 1.5, "log10_of_the_rate_per_second": {"r²SCAN": 7.2, "HSE06": 6.2, "DD-PBE0": 6.2, "HISS": 5.6, "HSE06, relaxed": 6.2}, "range_in_decades": 1.6}}}, {"hop": "the vacancy moves", "saddles_on_the_way": 1, "film's_change": {"furthest_move": "O by 2.05 Å", "move_over_0.5_Å": "2 O and 1 Zn", "bonds_broken": "4 Zn–O", "bonds_made": "2 Zn–O"}, "saddle": {"its_unstable_mode_moves_most": "O", "moving_O's_metals": "Zn at 1.90 Å (4 O), Sn at 1.93 Å (4 O)", "atoms_within_3.5_Å_of_the_moving_O_xyz": "O 0.00 0.00 0.00; Zn 1.85 0.36 0.25; Sn -1.40 0.90 -0.99; O -2.61 -0.68 -0.97; O 1.92 0.43 2.18; Zn 0.90 -1.87 -2.22; Zn 0.24 0.69 2.96; O 2.62 1.07 -1.35; O -2.00 2.59 -0.21; O 3.07 -1.28 -0.23; O -1.07 1.25 -2.92; Zn -0.04 -2.39 2.38; Zn -1.09 2.94 1.42", "imaginary_wavenumber_cm⁻¹": 139}, "end": {"metals_about_the_emptied_site": "SnZn2"}, "end_over_the_start_eV": {"r²SCAN": 0.01, "HSE06": -0.03, "DD-PBE0": -0.05, "HISS": -0.19, "HSE06, relaxed": -0.03}, "barrier_eV": {"r²SCAN": 0.68, "HSE06": 0.67, "DD-PBE0": 0.67, "HISS": 0.66, "HSE06, relaxed": 0.66}, "barrier's_range_across_methods": {"eV": 0.02, "percent_of_their_mean": 3}, "zero-point_change_eV": 0.01, "rates": {"100 °C": {"prefactor_THz": 19.0, "log10_of_the_rate_per_second": {"r²SCAN": 4.0, "HSE06": 4.3, "DD-PBE0": 4.3, "HISS": 4.3, "HSE06, relaxed": 4.3}, "range_in_decades": 0.3}, "250 °C": {"prefactor_THz": 21.0, "log10_of_the_rate_per_second": {"r²SCAN": 6.7, "HSE06": 6.9, "DD-PBE0": 6.9, "HISS": 7.0, "HSE06, relaxed": 7.0}, "range_in_decades": 0.2}, "400 °C": {"prefactor_THz": 22.0, "log10_of_the_rate_per_second": {"r²SCAN": 8.2, "HSE06": 8.4, "DD-PBE0": 8.4, "HISS": 8.4, "HSE06, relaxed": 8.4}, "range_in_decades": 0.2}}}]}, {"charge": "0", "start": {"vacant_O_site_in_the_perfect_film": {"its_metals_(and_how_many_O_each_has)": "Zn at 1.91 Å (4 O), Zn at 1.91 Å (4 O), Sn at 2.00 Å (5 O)", "Bader_charge_e": -1.29, "electron's_potential_energy_over_the_mean_at_O_eV": 0.49}, "trapped_electrons": {"of_the_highest_filled_level": "Sn with 4 O has 35% (and gains 1.07 e)"}}, "search": "12 relaxations at neighbouring places, 22 NEBs and 24 saddles", "ionising": "It can give electrons to the conduction band. In r²SCAN the lowest such way found has its top 0.46 eV over the start. That is only an upper bound, and has no rate, since the band lies well over its true edge at this k-point. That way is lower than any hop that was found at this charge, so in r²SCAN it would probably ionise first.", "hops": [{"hop": "the vacancy moves", "saddles_on_the_way": 1, "film's_change": {"furthest_move": "O by 1.96 Å", "move_over_0.5_Å": "3 O, 4 Zn and 2 Sn", "bonds_broken": "2 Sn–O and 6 Zn–O", "bonds_made": "5 Zn–O"}, "saddle": {"its_unstable_mode_moves_most": "Zn", "moving_O's_metals": "Zn at 1.98 Å (4 O), Sn at 2.09 Å (4 O), Sn at 2.43 Å (4 O)", "atoms_within_3.5_Å_of_the_moving_O_xyz": "O 0.00 0.00 0.00; Zn 1.21 -0.76 -1.37; Sn -1.74 -0.93 0.70; Sn -1.31 2.01 -0.35; Zn 1.88 1.53 0.77; O 0.09 2.36 1.28; O -1.50 -2.47 -0.54; O 0.03 -0.86 -2.95; O 1.67 -2.55 -0.79; Zn -1.81 -0.61 -2.56; O -1.34 -1.21 2.66; O -0.46 2.30 -2.23; Zn 0.65 -1.27 3.11", "imaginary_wavenumber_cm⁻¹": 61}, "end": {"trapped_electrons": {"of_the_highest_filled_level": "Sn with 3 O has 14% (and gains 0.77 e), Sn with 4 O has 8% (and gains 0.48 e)", "closest_of_those_metals": "Sn–Sn at 3.08 Å, against 3.81 in the perfect film"}, "metals_about_the_emptied_site": "Sn2Zn"}, "end_over_the_start_eV": {"r²SCAN": 0.23, "HSE06": 0.2, "DD-PBE0": 0.19, "HISS": 0.0, "HSE06, relaxed": 0.19}, "barrier_eV": {"r²SCAN": 0.69, "HSE06": 0.72, "DD-PBE0": 0.74, "HISS": 0.73, "HSE06, relaxed": 0.69}, "barrier's_range_across_methods": {"eV": 0.04, "percent_of_their_mean": 6}, "zero-point_change_eV": -0.02, "rates": {"100 °C": {"prefactor_THz": 100.0, "log10_of_the_rate_per_second": {"r²SCAN": 4.6, "HSE06": 4.3, "DD-PBE0": 4.1, "HISS": 4.1, "HSE06, relaxed": 4.6}, "range_in_decades": 0.5}, "250 °C": {"prefactor_THz": 100.0, "log10_of_the_rate_per_second": {"r²SCAN": 7.3, "HSE06": 7.1, "DD-PBE0": 6.9, "HISS": 7.0, "HSE06, relaxed": 7.3}, "range_in_decades": 0.4}, "400 °C": {"prefactor_THz": 100.0, "log10_of_the_rate_per_second": {"r²SCAN": 8.8, "HSE06": 8.6, "DD-PBE0": 8.5, "HISS": 8.5, "HSE06, relaxed": 8.8}, "range_in_decades": 0.3}}}], "notes": ["The search went on past any minimum in which its electrons stayed on the same two metals, or in the same lone pair of a Sn, Sb or Ge, and counted that as its own site."]}], "note_on_the_runs": "A run of rough relaxations has up to four, with the time of all and the steps of the longest.", "run_times": ["rough r²SCAN relaxations of a search, in our DFT code, 6 runs (153 atoms): 401 to 1,542 s each on 4 vCPUs (AMD EPYC, Intel Xeon).", "rough r²SCAN bands, with their saddles and descents, in our DFT code, 34 runs (153 atoms): 110 to 2,802 s each on 4 vCPUs (AMD EPYC, Intel Xeon).", "r²SCAN saddle search and single point, in our DFT code, 5 runs (153 atoms): 264 to 755 s each on 8 vCPUs (AMD EPYC, Intel Xeon).", "single points in HSE06, DD-PBE0, HISS, with the search for lower states, in our DFT code, 8 runs (153 atoms): 37 to 53 s each on one H100.", "HSE06 saddle search and single point, in our DFT code, 4 runs (153 atoms): 26 to 39 s each on one H100.", "r²SCAN relaxation and single point, in our DFT code, 4 runs (153 atoms): 144 to 745 s each on 8 vCPUs (AMD EPYC, Intel Xeon).", "HSE06 relaxation and single point, in our DFT code, 4 runs (153 atoms): 19 to 34 s each on one H100.", "the whole cell's rough r²SCAN force constants, by finite differences, in our DFT code, 6 runs (153 atoms): 140 to 173 s each on one H100."]}